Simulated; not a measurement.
{"formula": "Hf3Nb2Ge3", "space_group": "P6_3/mcm", "property": "plasma frequency and Fermi velocity", "method": {"name": "r²SCAN", "program": "The DFT code and BoltzTraP2 26.3.1", "known_error": "In our tests on 28 metals, its plasma frequencies missed the measured ones by 13% in the median and were mostly too high, most of all in the magnets Fe and FeSn, at 1.7 and 2.6 times the measured."}, "notes": ["BoltzTraP2 interpolated the bands from 1008 irreducible k-points. The sums over the Fermi surface are at 300 K, without spin–orbit coupling. The plasma frequency is Drude's, unscreened. All electrons are taken to have one mean free path λ, which isn't calculated. Correlations that make electrons heavier are left out."], "structure": {"cell": {"a": 7.873, "c": 5.397}, "sites": [["Hf", "6g", 0.2554, 0, 0.25], ["Nb", "4d", "1/3", "2/3", 0], ["Ge", "6g", 0.6101, 0, 0.25]], "relaxed_in": "r²SCAN", "starting_structure": "a guess, made by putting other elements into a known structure and scaling its cell"}, "values": {"plasma_frequency_eV": 2.68, "rms_fermi_velocity_1e5_m_per_s": 3.05, "resistivity_times_mean_free_path_1e-16_ohm_m2": 23.1, "lowest_plasma_frequency_eV": 2.22, "highest_plasma_frequency_eV": 3.41, "resistivity_times_mean_free_path_along_best_axis_1e-16_ohm_m2": 17.1, "resistivity_times_mean_free_path_along_worst_axis_1e-16_ohm_m2": 28.1}, "ground_state": {"method": "r²SCAN", "program": "dft", "energy_above_hull_meV_per_atom": 0, "magnetic_order": "none"}, "notes_on_the_results": {"notes": ["The plasma frequency is 2.22 eV in the ab plane and 3.41 along c, with a root mean square of 2.68. On their own k-mesh, these sums have 0.54 states per eV and atom at the Fermi level.", "The resistivity times λ is 28.1 × 10⁻¹⁶ Ω m² in the ab plane and 17.1 along c, with a harmonic mean of 23.1."]}, "run_times": {"this_property": ["r²SCAN single point with band energies, 9 runs (16 atoms, 200 k-points): from 8 s (bands at 35 k-points) to 92 s (bands at 320 k-points) on 16 vCPUs, summing to 7.1 min.", "BoltzTraP2, band interpolation and Boltzmann transport, 5 runs (16 atoms): from 3 s (7 bands, 35 irreducible k-points) to 11 s (8 bands, 1,008 irreducible k-points) on 4 vCPUs (Intel Xeon), summing to 24 s.", "Together these used 1.9 vCPU-hours."]}}